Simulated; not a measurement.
{"series": "Paramagnetic Mo on a site of a group-IV crystal, at the charge +1, with S = 1/2", "what_changes": "the host or the site, and with them perhaps the atom that holds the spin", "about": "These values are gathered from the members' own records, and the series may have further members that aren't given here. A pair of members is compared in the methods that have both. The methods disagree on it if two put it in opposite orders, each by more than any stated margin, and it's otherwise too close to tell if one is within that margin. Signs are counted likewise. A percentage is null where the mean size is within the margin. Agreement between methods doesn't show that they're right.", "quantities": [{"quantity": "the isotropic hyperfine coupling of ⁹⁵Mo, in MHz", "methods_and_checks": ["These are calculated by DFT in VASP, in HSE06, a dielectric-dependent PBE0, r²SCAN and PBEsol, all at HSE06's static structure, with no spin–orbit coupling. Even in the hybrids, a small isotropic part can be off by tens of per cent or more for that reason, as each record's tests on radicals show. Each cell has one k-point. For the same spin density a coupling goes as 1/S. Against measured couplings, HSE06's median error in size was 7% for nuclei other than transition-metal guests' own, which passed our check, and 39% for those, which missed it: d³ and d⁵ ions were too small, and the d⁷ and d⁸ ions of Co, Ni and Cu too large."], "members": [{"member": "Mo_C(+1) in diamond", "HSE06": 55.2, "DD-PBE0": 54.0, "r²SCAN": 59.4}, {"member": "Mo_Si(+1) in 3C-SiC", "note": "its own record has a further note", "HSE06": 55.5, "DD-PBE0": 53.2, "r²SCAN": 56.1}, {"member": "Mo_Si(+1) in 4H-SiC", "note": "on the quasi-cubic site of Si", "HSE06": 57.0, "DD-PBE0": 53.9, "r²SCAN": 52.9}]}, {"quantity": "the net spin in the space that is nearer to the guest than to any other atom, in electrons", "methods_and_checks": ["These are calculated by DFT in VASP, in HSE06, a dielectric-dependent PBE0, r²SCAN and PBEsol, all at HSE06's static structure, with no spin–orbit coupling. Even in the hybrids, a small isotropic part can be off by tens of per cent or more for that reason, as each record's tests on radicals show. Each cell has one k-point. For the same spin density a coupling goes as 1/S. Against measured couplings, HSE06's median error in size was 7% for nuclei other than transition-metal guests' own, which passed our check, and 39% for those, which missed it: d³ and d⁵ ions were too small, and the d⁷ and d⁸ ions of Co, Ni and Cu too large."], "members": [{"member": "Mo_C(+1) in diamond", "HSE06": 0.76, "DD-PBE0": 0.749, "r²SCAN": 0.743, "PBEsol": 0.711}, {"member": "Mo_Si(+1) in 3C-SiC", "note": "its own record has a further note", "HSE06": 0.787, "DD-PBE0": 0.764, "r²SCAN": 0.768, "PBEsol": 0.7}, {"member": "Mo_Si(+1) in 4H-SiC", "note": "on the quasi-cubic site of Si", "HSE06": 0.787, "DD-PBE0": 0.76, "r²SCAN": 0.765, "PBEsol": 0.691}], "agreement": {"margin": 0.02, "all methods": {"on_each_member's_sign": {"agree": 3, "disagree": 0}, "on_each_pair's_order": {"agree": 0, "disagree": 0, "too_close_to_tell": 3}}, "DD-PBE0 against HSE06": {"on_each_member's_sign": {"agree": 3, "disagree": 0}, "on_each_pair's_order": {"agree": 0, "disagree": 0, "too_close_to_tell": 3}, "mean_difference": -0.0203, "mean_absolute_difference_as_percent_of_the_mean_size": 2.6, "mean_absolute_difference_in_changes_between_members_as_percent_of_their_mean_size": null}, "r²SCAN against HSE06": {"on_each_member's_sign": {"agree": 3, "disagree": 0}, "on_each_pair's_order": {"agree": 2, "disagree": 0, "too_close_to_tell": 1}, "mean_difference": -0.0193, "mean_absolute_difference_as_percent_of_the_mean_size": 2.5, "mean_absolute_difference_in_changes_between_members_as_percent_of_their_mean_size": null}, "PBEsol against HSE06": {"on_each_member's_sign": {"agree": 3, "disagree": 0}, "on_each_pair's_order": {"agree": 0, "disagree": 0, "too_close_to_tell": 3}, "mean_difference": -0.0773, "mean_absolute_difference_as_percent_of_the_mean_size": 9.9, "mean_absolute_difference_in_changes_between_members_as_percent_of_their_mean_size": null}}}]}